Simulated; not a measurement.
{"material": "P-4m2 AlGaAs₂(100) [zincblende (110)] on I-42d ZnSnP₂(110)", "family": "junctions of semiconductors and insulators", "design": {"substrate": "ZnSnP2", "film": "AlGaAs2", "fit": 1}, "method": "One abrupt interface between two stoichiometric slabs in vacuum, at 0 K, with the film strained to the substrate. Indices are on the axes of each space group's standard setting. Each crystal was relaxed beforehand in r²SCAN+rVV10 in VASP. The learned potential PET-MAD ranked its faces and endings, and with D3 chose the arrangement, and but for magnetic metals and some other magnets set the film's thinning and inner displacements and each slab's far face, which DFT holds as they are. r²SCAN+rVV10 in our DFT code (PAW, 480 eV, dipole correction) relaxed up to 6 Å on each side of the interface, and the same atoms of each slab alone, for up to three pairs of endings. The values are those of the pair with the highest work of separation less the cost of its two cuts, which is the potential's less what the bare slabs gain in DFT. Band edges are those of the unstrained bulk crystals in HSE06, plus any spin–orbit shift from r²SCAN in VASP, lined up by the atoms' potentials in each slab's middle, and followed to the interface along any field there.", "check_against_measurements": {"summary": "The valence offsets were compared with published measurements on 103 pairs, whatever face was measured, and the conduction offsets on 40, many of them derived from measured gaps. They were 0.91 and 0.93 eV off (root mean square). Half of the valence offsets were within 0.38 eV, but 19 missed by over 1 eV, and the worst by 3.9 eV. Sorted afterwards, those with a face that is said to be made neutral by a partly filled plane, or with a warning of a field, did no better than predicting no change, and those with a gap of over 6 eV were about 1.2 eV off. The work and the dipole are unchecked. About a fifth of the library was added after this comparison: most of its magnets, ordered alloys and semimetals, every crystal of over 24 atoms, and those with Pr, Nd or a noble gas.", "properties": {"valence offset": {"bar": "missed, with a mean error in a change of 0.92 eV, against a bar of 0.35 and 1.76 for predicting no change", "least_change_taken_as_resolved": "0.95 eV"}, "conduction offset": {"bar": "missed, with a mean error in a change of 0.70 eV, against a bar of 0.35 and 1.42 for predicting no change", "least_change_taken_as_resolved": "0.95 eV"}}}, "known_limit": "Our DFT code often warns that a k-mesh, which is shifted off Γ, lacks the crystal's symmetry. For 107 bulk crystals with that warning, the HSE06 gaps were within 0.1 eV of VASP's. Its effect on the slabs is untested.", "warnings": ["Under this face, AlGaAs₂'s ordered cell has planes with unlike shares of Ga and Al, where a random alloy's are alike. So its bare levels and the values belong to this ordering and ending, and needn't be the alloy's.", "AlGaAs₂ is a small ordered cell, which stands for a crystal whose mixed atoms are usually disordered. Its gap and band edges may differ from a random one's by a few tenths of an eV.", "Nothing tests how far the two crystals would react in time, or whether this interface could be grown. Other faces, endings or oxygen contents can give very different values."], "substrate": {"formula": "ZnSnP2", "space_group": "I-42d", "lattice_lengths_A": [5.631, 5.631, 11.285], "face": "(110)", "cells_in_the_ending": 1, "outer_planes_before_relaxing": "ZnSnP₂, ZnSnP₂ at 2.1 Å", "on_the_relaxed_bare_face": "each element's outermost atom lies at a depth of 0.0 Å for P, 0.7 Å for Sn and 0.7 Å for Zn", "hse06_gap_eV": 1.72, "r2scan_rvv10_gap_without_spin_orbit_coupling_eV": 1.29, "spin_orbit_coupling_included": true, "bare_ionisation_energy_eV": 5.62, "bare_electron_affinity_eV": 3.9}, "film": {"formula": "AlGaAs2", "space_group": "P-4m2", "lattice_lengths_A": [3.996, 3.996, 5.672], "face": "(100)", "cells_in_the_ending": 1, "outer_planes_before_relaxing": "AlAs, GaAs at 2.0 Å", "on_the_relaxed_bare_face": "each element's outermost atom lies at a depth of 0.0 Å for As, 0.7 Å for Al and 2.2 Å for Ga", "note": "The lattice lengths are the unstrained crystal's, and the bare levels the strained film's.", "hse06_gap_eV": 1.75, "r2scan_rvv10_gap_without_spin_orbit_coupling_eV": 1.46, "spin_orbit_coupling_included": true, "bare_ionisation_energy_eV": 5.39, "bare_electron_affinity_eV": 3.64}, "fit": "2 cells of AlGaAs₂(100) on 1 of ZnSnP₂(110), with [011] along [1-11], in 44.9 Å² and 96 atoms; the film is strained by −0.4% and −0.5% in the plane and +0.3% along its normal", "values": {"valence_offset_eV": 0.12, "conduction_offset_eV": 0.15, "work_of_separation_J_per_m2": 1.98, "shortest_distance_across_A": 2.35, "interface_dipole_eV": -0.11, "alignment": "between types I and II, as the two valence edges are nearly level"}, "standard_errors": {}, "definitions": {"valence_offset_eV": "The film's valence edge less the substrate's.", "conduction_offset_eV": "The film's conduction edge less the substrate's.", "work_of_separation_J_per_m2": "The energy to part the interface into two relaxed slabs, with the film still strained.", "shortest_distance_across_A": "The shortest distance between an atom of the substrate and one of the film.", "interface_dipole_eV": "How far joining raises the film's levels against the substrate's, from where a common vacuum level puts them."}, "search": ["the learned potential PET-MAD, with D3's dispersion, relaxed 32 placings of 2 pairs of endings, and has a work of separation of 1.99 J/m² for this one", "ZnSnP₂ ends, before relaxing and in one cell of its face, in ZnSnP₂, ZnSnP₂ at 2.1 Å", "AlGaAs₂ ends, before relaxing and in one cell of its face, in AlAs, GaAs at 2.0 Å", "AlGaAs₂'s indices are on its ordered cell's axes, and its (100) is the (110) face of its parent zincblende"], "other_endings": ["in the same DFT with AlGaAs₂ ending in GaAs, AlAs at 2.0 Å, which ranks 0.19 J/m² behind: valence offset +0.09 eV, conduction offset +0.12 eV, dipole −0.02 eV and work of separation 1.79 J/m², with a bare ionisation energy of 5.51 eV for AlGaAs₂ and Ga–P nearest across (its joined cell's furthest atom, of As, moved 0.10 Å)"], "bonding": "shortest distance across 2.35 Å (Al–P, the film's atom first); contacts within 1.17 times their covalent radii and 0.7 Å of both atoms' shortest: Al–P 4.5 per nm² at 2.35–2.38 Å, As–Zn 2.2 per nm² at 2.45 Å, As–Sn 2.2 per nm² at 2.61 Å", "structure": {"cell_A": [[6.906, 0.0, 0.0], [-2.315, 6.506, 0.0], [0.0, 0.0, 60.48]], "symbols": "P Zn Sn P P Zn Sn P P Zn Sn P P Zn Sn P P Zn Sn P P Zn Sn P P Zn Sn P P Zn Sn P P Zn Sn P P Zn Sn P P Zn Sn P P Zn Sn P Ga As Al As Ga As Al As Ga As Al As Ga As Al As Ga As Al As Ga As Al As Ga As Al As Ga As Al As Ga As Al As Ga As Al As Ga As Al As Ga As Al As", "substrate_atoms": 48, "positions_from_the_learned_potential_A": [[5.89, 0.79, 7.11], [-0.83, 3.08, 7.7], [1.4, 6.22, 7.67], [1.23, 3.89, 7.05], [4.52, 3.98, 9.2], [2.24, 3.29, 9.14], [-2.28, 6.5, 9.26], [2.36, 0.92, 9.37], [1.2, 4.12, 11.16], [1.15, 6.5, 11.28], [5.74, 3.24, 11.27], [5.72, 0.73, 11.36], [2.25, 0.74, 13.17], [0.0, 0.0, 13.26], [2.3, 3.25, 13.26], [4.65, 4.14, 13.34], [5.8, 0.88, 15.16], [-1.16, 3.25, 15.25], [3.45, 0.0, 15.25], [1.09, 4.0, 15.33], [4.55, 4.0, 17.15], [2.3, 3.25, 17.24], [0.0, 0.0, 17.24], [2.35, 0.88, 17.32], [1.19, 4.14, 19.14], [3.45, 0.0, 19.23], [-1.16, 3.25, 19.23], [5.7, 0.74, 19.32], [2.25, 0.74, 21.13], [0.0, 0.0, 21.22], [2.3, 3.25, 21.22], [4.65, 4.14, 21.31], [5.8, 0.88, 23.12], [-1.16, 3.25, 23.21], [3.45, 0.0, 23.21], [1.09, 4.0, 23.3], [4.54, 4.0, 25.11], [2.29, 3.25, 25.19], [0.0, 0.0, 25.19], [2.35, 0.88, 25.29], [1.19, 4.15, 27.09], [3.44, 0.01, 27.22], [-1.14, 3.24, 27.17], [5.7, 0.74, 27.27], [2.28, 0.72, 29.14], [0.02, 0.06, 29.17], [2.27, 3.21, 29.16], [4.61, 4.17, 29.23], [-2.07, 6.33, 52.73], [2.34, 0.78, 53.43], [3.34, 0.08, 51.29], [5.64, 0.89, 51.17], [6.82, 0.06, 49.17], [2.23, 0.86, 49.21], [3.35, 0.07, 47.19], [5.64, 0.88, 47.19], [6.81, 0.08, 45.18], [2.21, 0.89, 45.18], [3.35, 0.07, 43.18], [5.64, 0.88, 43.18], [6.81, 0.08, 41.17], [2.21, 0.89, 41.17], [3.35, 0.07, 39.17], [5.64, 0.88, 39.17], [6.81, 0.08, 37.16], [2.21, 0.89, 37.16], [3.36, 0.08, 35.15], [5.66, 0.89, 35.17], [6.79, 0.09, 33.15], [2.21, 0.87, 33.14], [3.39, 0.12, 31.13], [5.69, 0.85, 31.11], [2.54, 3.08, 52.73], [4.64, 4.03, 53.43], [5.63, 3.33, 51.29], [1.03, 4.14, 51.17], [2.21, 3.31, 49.17], [4.52, 4.12, 49.21], [5.64, 3.32, 47.19], [1.03, 4.14, 47.19], [2.2, 3.33, 45.18], [4.51, 4.14, 45.18], [5.64, 3.32, 43.18], [1.03, 4.14, 43.18], [2.2, 3.33, 41.17], [4.51, 4.14, 41.17], [5.64, 3.32, 39.17], [1.03, 4.14, 39.17], [2.2, 3.33, 37.16], [4.51, 4.14, 37.16], [5.65, 3.33, 35.16], [1.04, 4.15, 35.17], [2.22, 3.31, 33.21], [4.51, 4.14, 33.15], [5.64, 3.26, 31.17], [1.02, 4.17, 31.23]], "relaxed_positions_A": [[5.89, 0.79, 7.11], [-0.83, 3.08, 7.7], [1.4, 6.22, 7.67], [1.23, 3.89, 7.05], [4.52, 3.98, 9.2], [2.24, 3.29, 9.14], [-2.28, 6.5, 9.26], [2.36, 0.92, 9.37], [1.2, 4.12, 11.16], [1.15, 6.5, 11.28], [5.74, 3.24, 11.27], [5.72, 0.73, 11.36], [2.25, 0.74, 13.17], [0.0, 0.0, 13.26], [2.3, 3.25, 13.26], [4.65, 4.14, 13.34], [5.8, 0.88, 15.16], [-1.16, 3.25, 15.25], [3.45, 0.0, 15.25], [1.09, 4.0, 15.33], [4.55, 4.0, 17.15], [2.3, 3.25, 17.24], [0.0, 0.0, 17.24], [2.35, 0.88, 17.32], [1.19, 4.14, 19.14], [3.45, 0.0, 19.23], [-1.16, 3.25, 19.23], [5.7, 0.74, 19.32], [2.25, 0.74, 21.13], [0.0, 0.0, 21.22], [2.3, 3.25, 21.22], [4.65, 4.14, 21.31], [5.8, 0.88, 23.12], [-1.16, 3.25, 23.21], [3.45, 0.0, 23.21], [1.09, 4.0, 23.3], [4.54, 4.0, 25.11], [2.29, 3.25, 25.2], [0.0, 0.0, 25.2], [2.35, 0.88, 25.29], [1.2, 4.15, 27.09], [3.43, 0.02, 27.22], [-1.14, 3.24, 27.17], [5.7, 0.73, 27.27], [2.28, 0.72, 29.15], [0.03, 0.06, 29.17], [2.27, 3.21, 29.16], [4.61, 4.17, 29.23], [-2.07, 6.33, 52.75], [2.34, 0.78, 53.45], [3.34, 0.08, 51.31], [5.64, 0.89, 51.19], [6.82, 0.06, 49.19], [2.23, 0.86, 49.23], [3.35, 0.07, 47.21], [5.65, 0.88, 47.21], [6.81, 0.08, 45.2], [2.22, 0.88, 45.2], [3.35, 0.07, 43.2], [5.65, 0.88, 43.2], [6.81, 0.08, 41.19], [2.22, 0.88, 41.19], [3.35, 0.07, 39.19], [5.65, 0.88, 39.19], [6.81, 0.08, 37.18], [2.22, 0.88, 37.18], [3.36, 0.08, 35.17], [5.66, 0.88, 35.18], [6.79, 0.09, 33.16], [2.21, 0.87, 33.16], [3.39, 0.12, 31.13], [5.7, 0.85, 31.13], [2.54, 3.08, 52.75], [4.64, 4.03, 53.45], [5.64, 3.33, 51.31], [1.03, 4.14, 51.19], [2.21, 3.31, 49.19], [4.53, 4.11, 49.23], [5.65, 3.32, 47.21], [1.04, 4.13, 47.21], [2.2, 3.33, 45.2], [4.51, 4.14, 45.2], [5.65, 3.32, 43.2], [1.04, 4.13, 43.2], [2.2, 3.33, 41.19], [4.51, 4.14, 41.19], [5.65, 3.32, 39.19], [1.04, 4.13, 39.19], [2.2, 3.33, 37.18], [4.51, 4.14, 37.18], [5.65, 3.32, 35.17], [1.05, 4.14, 35.19], [2.22, 3.31, 33.21], [4.51, 4.15, 33.16], [5.64, 3.26, 31.17], [1.02, 4.17, 31.25]], "largest_force_eV_per_A": 0.012}, "run_times": ["structure search with the learned potential PET-MAD and D3 (96 atoms): 171 s on 16 vCPUs (AMD EPYC).", "r²SCAN+rVV10 potentials and edges of a bulk crystal in our DFT code, 2 runs (4 to 8 atoms): 7 s each on 16 vCPUs (AMD EPYC, Intel Xeon).", "HSE06 band edges of a bulk crystal in our DFT code, 2 runs (4 to 8 atoms): 9 s each on 16 vCPUs (AMD EPYC).", "r²SCAN+rVV10 relaxation of a slab in our DFT code, 5 runs (48 to 96 atoms): 102 to 332 s each on 16 vCPUs (AMD EPYC, Intel Xeon).", "r²SCAN+rVV10 single point of a slab in our DFT code, 5 runs (48 to 96 atoms): 24 to 130 s each on 16 vCPUs (AMD EPYC, Intel Xeon)."]}